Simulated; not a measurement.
{"property": "cleavage with guests", "host": "Cu", "host_structure": "fcc", "plane": "(1 0 0)", "guest": "Nb on Cu sites", "coverage": "3.92 per nm², which is 1 in 4 of the plane's own cells", "series": ["The cleavage of fcc Cu on (1 0 0), with guests on Cu sites, 1 in 4 cells", "The cleavage of fcc Cu on (1 0 0), with Nb on Cu sites"], "definition": "The guests lie in an ordered sheet at the cut. The work of separation is the energy to part the crystal at a cut, per unit area, and so is the sum of the two new faces' energies. The rigid one moves the two sides apart with no atom relaxed, and the traction is its slope with the opening. The relaxed work's change for each guest is the guest's energy on the new face less that in the crystal, which is the segregation energy in Rice and Wang's theory of embrittlement. A negative one weakens the crystal. The number of guests is fixed, as in a fast fracture, and every cell is neutral. The relaxed work takes them from their lowest form in the crystal to their lowest on a face, and the rigid one parts the crystal as it has relaxed around them. The rigid values are those of one cut. The cut one layer further along, or one that leaves the guests on the other half, can be weaker. Other defects of the same atoms in the crystal, such as an interstitial guest beside a vacancy, weren't searched, and may be lower. The z axis is the plane's normal, so a slab's upper face is (1 0 0).", "method": "r²SCAN in VASP 6.6.1 (a patched build), on 32 sites that are 14.3 Å thick, in a cell of 5.05 × 5.05 Å, with about 12.5 Å of vacuum once they're apart. The learned potential PET-MAD ranked the plane's cuts, of which r²SCAN's lowest was taken, and searched the clean faces for a reconstruction in this cell. It then relaxed the guest from the faces' outermost Cu sites, and from each sort of Cu site in the crystal, in 22 relaxations. r²SCAN relaxed the lowest forms, and every value and structure here is DFT's. In the crystal the plane's lattice and the cell's lean were held, and its height relaxed on the coarser mesh, so the traction at no opening isn't quite zero. Moments were tried with the guest in the crystal and on a face. Proposed forms in which a layer peels off, or a whole dense plane of a clean face slides onto other sites, were left out, since in a metastable crystal they begin another phase. The slab's middle, with 8 of its atoms, was held as in the crystal. The rest was relaxed on 36 k-points, and the energy is on 121 k-points, with Methfessel–Paxton smearing of 0.3 eV and, where its faces differ, a dipole correction. A relaxation had that only if the slab has a gap and its two vacuum levels differ by over 1 eV. The closed cell has the same points in the plane, and its cut was opened by lengthening its third vector, with fewer points along that as it opens, which can move the curve's tail by up to 3% of the work. All values are from plane waves to 600 eV and the PAW datasets Cu_GW and Nb_sv_GW. Stresses were corrected for the basis's Pulay stress. The clean cells were run without spin. PBEsol, RPBE and r²SCAN+rVV10 repeated the key energies, and the traction at r²SCAN's peak, as single points on its structures, strained to their own lattices, but for r²SCAN+rVV10, which is on r²SCAN's. The other functionals had the starting moments of r²SCAN's magnetic states, and tried no others. Bader's charges are from critic2. Neighbours are listed out to 3.08 Å, or to 1.22 times the nearest one's distance if that is more, and gaps are those on the k-mesh. There is no spin–orbit coupling, zero-point motion or temperature.", "known_errors": "On the cases calculated so far, the main method missed its check against published measurements, most of them taken from abstracts or at second hand: against solutes' measured enthalpies of segregation to elements' surfaces, the sign was right in 63 of 69. The size was off by 85% (0.33 eV) at the median of 30, and typically 1.7 times the measured one, and the order was right in 87% of the pairs whose measurements differ by over 30%. In a few tests, a finer k-mesh, a thicker slab or single points in a second code, our DFT code, moved a guest's change in the relaxed work by about 0.01 eV, or under 1% of its cell's work. A harder search of 9 random cases moved none by over 0.01 eV. Those forms are included, but a face, or a guest on a site, may have a lower one too. The changes in the rigid work and the traction depend far more on the guest's form, and on how it lies to the cut: with N in AlN, two equally low forms give the first as 0.0 and −1.0 eV. ", "doubts": ["Some of these results are doubtful; see the notes after them."], "change_in_the_relaxed_work_eV_per_guest": {"r2SCAN": 0.12, "PBEsol": 0.22, "RPBE": 0.46, "r2SCAN+rVV10": 0.08}, "agreement_on_that_change": "The methods agree on the sign. They span 0.38 eV, or 173% of their mean size.", "change_in_the_relaxed_work_percent": {"r2SCAN": 2.2, "PBEsol": 3.8, "RPBE": 10.9, "r2SCAN+rVV10": 1.3}, "change_in_the_rigid_work_eV_per_guest": {"r2SCAN": 0.4, "PBEsol": 0.45, "RPBE": 0.62, "r2SCAN+rVV10": 0.39}, "change_in_the_peak_traction_percent": {"r2SCAN": 3.6, "PBEsol": 3.7, "RPBE": 8.6, "r2SCAN+rVV10": 3.4}, "agreement_on_the_traction's_change": "The methods agree on the sign. They span 5.2 percentage points, or 108% of their mean size.", "relaxed_work_of_separation_J_per_m2": {"with_guests": {"r2SCAN": 3.56, "PBEsol": 3.78, "RPBE": 2.76, "r2SCAN+rVV10": 4.12}, "clean": {"r2SCAN": 3.48, "PBEsol": 3.64, "RPBE": 2.49, "r2SCAN+rVV10": 4.07}}, "peak_traction_GPa": {"with_guests": {"r2SCAN": 24.4, "PBEsol": 25.9, "RPBE": 19.8, "r2SCAN+rVV10": 26.1}, "clean": {"r2SCAN": 23.5, "PBEsol": 24.9, "RPBE": 18.2, "r2SCAN+rVV10": 25.2}}, "cut": {"bonds_broken_in_the_cell": "16 Cu–Cu of 2.53 Å", "outermost_atoms": "4 Cu on both faces", "gap_between_its_atomic_planes_ang": 1.79}, "perfect_crystal_r2SCAN": {"space_group": "Fm-3m (225)", "conventional_cell_to_which_the_indices_refer": {"a_ang": 3.573}, "atoms": [{"element": "Cu", "neighbours_ang": "12 Cu at 2.527", "bader_charge_e": 0.0}]}, "guest_in_the_crystal_r2SCAN": {"distance_from_the_cut's_middle_ang": 0.95, "neighbours_ang": "4 Cu at 2.527, 8 Cu at 2.629", "bader_charge_e": 1.04, "moment_muB": 0.34, "expansion_along_the_normal_ang": 0.28, "starts_on_the_coarser_mesh": [{"start": "one of the search's", "energy_eV": 0.01, "distance_from_the_cut's_middle_ang": 0.95, "neighbours_ang": "4 Cu at 2.527, 8 Cu at 2.629"}, {"start": "a trial of moments", "ended": "as the one given"}], "structure": {"cell_ang": [[5.053, 0.0, 0.0], [0.0, 5.053, 0.0], [0.0, 0.0, 14.575]], "atoms_ang": ["Cu 1.286 1.286 0.988", "Cu 2.527 2.527 2.836", "Cu 3.795 3.795 4.586", "Cu 5.053 5.053 6.376", "Cu 6.312 6.312 8.167", "Cu 7.580 7.580 9.917", "Cu 8.821 8.821 11.765", "Cu 1.286 3.768 0.988", "Cu 2.527 5.053 2.789", "Cu 3.795 6.312 4.586", "Cu 5.053 7.580 6.376", "Cu 6.312 8.848 8.167", "Cu 7.580 10.107 9.964", "Cu 8.821 11.393 11.765", "Cu 10.107 12.634 13.664", "Cu 3.768 1.286 0.988", "Cu 5.053 2.527 2.789", "Cu 6.312 3.795 4.586", "Cu 7.580 5.053 6.376", "Cu 8.848 6.312 8.167", "Cu 10.107 7.580 9.964", "Cu 11.393 8.821 11.765", "Cu 12.634 10.107 13.664", "Cu 3.768 3.768 0.988", "Cu 5.053 5.053 2.763", "Cu 6.312 6.312 4.586", "Cu 7.580 7.580 6.376", "Cu 8.848 8.848 8.167", "Cu 10.107 10.107 9.990", "Cu 11.393 11.393 11.765", "Cu 12.634 12.634 13.664", "Nb 10.107 10.107 13.664"]}}, "guest_on_a_face_r2SCAN": {"face": "upper", "height_over_the_host's_outermost_atom_ang": 0.23, "neighbours_ang": "4 Cu at 2.551, 4 Cu at 2.724", "bader_charge_e": 0.96, "work_function_eV": {"upper_face": 4.07, "lower_face": 4.54}, "starts_on_the_coarser_mesh": [{"start": "one of the search's", "ended": "as the one given"}], "structure": {"cell_ang": [[5.053, 0.0, 0.0], [0.0, 5.053, 0.0], [0.0, 0.0, 25.0]], "atoms_ang": ["Cu 1.264 1.265 6.300", "Cu 2.527 2.527 8.031", "Cu 3.792 3.792 9.822", "Cu 5.053 5.053 11.610", "Cu 6.317 6.317 13.397", "Cu 7.580 7.580 15.169", "Cu 8.847 8.847 16.975", "Cu 1.264 3.789 6.300", "Cu 2.527 5.053 8.031", "Cu 3.792 6.315 9.822", "Cu 5.053 7.580 11.610", "Cu 6.317 8.844 13.397", "Cu 7.580 10.107 15.183", "Cu 8.847 11.366 16.975", "Cu 10.107 12.634 18.684", "Cu 3.789 1.265 6.300", "Cu 5.053 2.527 8.031", "Cu 6.315 3.792 9.822", "Cu 7.580 5.053 11.610", "Cu 8.843 6.317 13.397", "Cu 10.107 7.580 15.183", "Cu 11.366 8.847 16.975", "Cu 12.634 10.107 18.684", "Cu 3.789 3.789 6.300", "Cu 5.053 5.053 8.024", "Cu 6.315 6.315 9.822", "Cu 7.580 7.580 11.610", "Cu 8.843 8.844 13.397", "Cu 10.107 10.107 15.182", "Cu 11.366 11.366 16.975", "Cu 12.634 12.634 18.806", "Nb 10.107 10.107 19.037"]}}, "clean_slab_r2SCAN": {"work_function_eV": 4.56, "largest_move_from_the_crystal's_sites_ang": 0.03}, "rigid_opening_with_guests_r2SCAN": {"columns": ["opening_ang", "energy_J_per_m2", "traction_GPa", "largest_moment_muB"], "rows": ["0 | 0.0 | 0.24 | 0.34", "0.25 | 0.254 | 17.8 | 0.39", "0.45 | 0.676 | 23.4 | 0.42", "0.6 | 1.036 | 24.4 | 0.42", "0.65 | 1.157 | 24.3 | 0.43", "0.9 | 1.743 | 22.1 | 0.41", "1.4 | 2.656 | 14.2 | 0.26", "2.2 | 3.39 | 5.13 | 0.39", "apart | 3.767 | – | 0.3"]}, "rigid_opening_clean_r2SCAN": {"columns": ["opening_ang", "energy_J_per_m2", "traction_GPa"], "rows": ["0 | 0.0 | 0.1", "0.25 | 0.249 | 17.7", "0.45 | 0.664 | 22.7", "0.58 | 0.967 | 23.5", "0.65 | 1.13 | 23.3", "0.9 | 1.684 | 20.7", "1.4 | 2.515 | 12.8", "2.2 | 3.167 | 4.8", "apart | 3.513 | –"]}, "notes_on_the_results": {"doubts": ["From either of two starts, a single point for PBEsol's value kept under half the moments of the state that it repeats, so it may be another magnetic state's.", "From either of two starts, a single point for RPBE's value kept under half the moments of the state that it repeats, so it may be another magnetic state's."]}, "run_times": ["r²SCAN relaxation of the crystal, in VASP (1 atoms): 227 s on 16 vCPUs (AMD EPYC).", "a search of cuts and their faces on the learned potential PET-MAD (8 atoms): 60 s on 16 vCPUs (AMD EPYC).", "r²SCAN relaxation of a slab, in VASP (8 atoms): 139 s on 16 vCPUs (AMD EPYC).", "r²SCAN relaxation of a slab, from a shake, in VASP (8 atoms): 301 s on 16 vCPUs (AMD EPYC).", "a search of faces in a wider cell on the learned potential PET-MAD (32 atoms): 388 s on 16 vCPUs (AMD EPYC).", "r²SCAN relaxation of a slab, in VASP, 2 runs (32 atoms): 767 to 1,111 s each on 32 vCPUs (AMD EPYC, Intel Xeon).", "r²SCAN relaxation of a slab, from a shake, in VASP (32 atoms): 2,096 s on 32 vCPUs (AMD EPYC).", "a search of a guest's sites on the learned potential PET-MAD (32 atoms): 92 s on 16 vCPUs (AMD EPYC).", "r²SCAN single point of the closed cell, in VASP, 3 runs (32 atoms): 682 to 2,700 s each on 32 vCPUs (AMD EPYC).", "r²SCAN single point of a slab, in VASP, 5 runs (32 atoms): 613 to 3,207 s each on 32 vCPUs (AMD EPYC, Intel Xeon).", "r²SCAN single point of a partly opened cut, in VASP, 15 runs (32 atoms): 439 to 3,832 s each on 32 vCPUs (AMD EPYC, Intel Xeon).", "PBEsol relaxation of the crystal, in VASP (1 atoms): 38 s on 16 vCPUs (AMD EPYC).", "PBEsol single point of the closed cell, in VASP, 3 runs (32 atoms): 482 to 4,208 s each on 32 vCPUs (AMD EPYC, Intel Xeon).", "PBEsol single point of a slab, in VASP, 5 runs (32 atoms): 492 to 4,928 s each on 32 vCPUs (AMD EPYC, Intel Xeon).", "PBEsol single point of a partly opened cut, in VASP, 3 runs (32 atoms): 432 to 1,546 s each on 32 vCPUs (AMD EPYC).", "RPBE relaxation of the crystal, in VASP (1 atoms): 43 s on 16 vCPUs (AMD EPYC).", "RPBE single point of the closed cell, in VASP, 3 runs (32 atoms): 410 to 3,920 s each on 32 vCPUs (AMD EPYC).", "RPBE single point of a slab, in VASP, 5 runs (32 atoms): 596 to 2,812 s each on 32 vCPUs (AMD EPYC).", "RPBE single point of a partly opened cut, in VASP, 3 runs (32 atoms): 307 to 3,237 s each on 32 vCPUs (AMD EPYC, Intel Xeon).", "r²SCAN+rVV10 single point of the closed cell, in VASP, 3 runs (32 atoms): 829 to 3,518 s each on 32 vCPUs (AMD EPYC).", "r²SCAN+rVV10 single point of a slab, in VASP, 4 runs (32 atoms): 971 to 4,247 s each on 32 vCPUs (AMD EPYC, Intel Xeon).", "r²SCAN+rVV10 single point of a partly opened cut, in VASP, 2 runs (32 atoms): 972 to 2,470 s each on 32 vCPUs (AMD EPYC).", "r²SCAN trial of moments, in VASP (32 atoms): 2,011 s on 32 vCPUs (AMD EPYC).", "r²SCAN relaxation of the crystal with its guest, in VASP, 2 runs (32 atoms): 990 to 1,179 s each on 32 vCPUs (AMD EPYC, Intel Xeon)."]}